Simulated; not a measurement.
{"material": "C2/c Ta₂O₅(100) on Cmc2₁ Zn₂PN₃(100)", "family": "junctions of semiconductors and insulators", "design": {"substrate": "Zn2PN3", "film": "Ta2O5", "fit": 1}, "method": "One abrupt interface between two stoichiometric slabs in vacuum, at 0 K, with the film strained to the substrate. Indices are on the axes of each space group's standard setting. Each crystal was relaxed beforehand in r²SCAN+rVV10 in VASP. The learned potential PET-MAD ranked its faces and endings, and with D3 chose the arrangement, and but for magnetic metals and some other magnets set the film's thinning and inner displacements and each slab's far face, which DFT holds as they are. r²SCAN+rVV10 in our DFT code (PAW, 480 eV, dipole correction) relaxed up to 6 Å on each side of the interface, and the same atoms of each slab alone, for up to three pairs of endings. The values are those of the pair with the highest work of separation less the cost of its two cuts, which is the potential's less what the bare slabs gain in DFT. Band edges are those of the unstrained bulk crystals in HSE06, plus any spin–orbit shift from r²SCAN in VASP, lined up by the atoms' potentials in each slab's middle, and followed to the interface along any field there.", "check_against_measurements": {"summary": "The valence offsets were compared with published measurements on 103 pairs, whatever face was measured, and the conduction offsets on 40, many of them derived from measured gaps. They were 0.91 and 0.93 eV off (root mean square). Half of the valence offsets were within 0.38 eV, but 19 missed by over 1 eV, and the worst by 3.9 eV. Sorted afterwards, those with a face that is said to be made neutral by a partly filled plane, or with a warning of a field, did no better than predicting no change, and those with a gap of over 6 eV were about 1.2 eV off. The work and the dipole are unchecked. About a fifth of the library was added after this comparison: most of its magnets, ordered alloys and semimetals, every crystal of over 24 atoms, and those with Pr, Nd or a noble gas.", "properties": {"valence offset": {"bar": "missed, with a mean error in a change of 0.92 eV, against a bar of 0.35 and 1.76 for predicting no change", "least_change_taken_as_resolved": "0.95 eV"}, "conduction offset": {"bar": "missed, with a mean error in a change of 0.70 eV, against a bar of 0.35 and 1.42 for predicting no change", "least_change_taken_as_resolved": "0.95 eV"}}}, "known_limit": "Our DFT code often warns that a k-mesh, which is shifted off Γ, lacks the crystal's symmetry. For 107 bulk crystals with that warning, the HSE06 gaps were within 0.1 eV of VASP's. Its effect on the slabs is untested.", "warnings": ["This is the B form of Ta₂O₅, which is made under pressure, and not the form of usual films.", "Nothing tests how far the two crystals would react in time, or whether this interface could be grown. Other faces, endings or oxygen contents can give very different values."], "substrate": {"formula": "Zn2PN3", "space_group": "Cmc2_1", "lattice_lengths_A": [9.309, 5.438, 4.92], "face": "(100)", "cells_in_the_ending": 1, "outer_planes_before_relaxing": "Zn₂N₂, P₂N₂ at 1.5 Å, Zn₂N₂ at 3.0 Å", "on_the_relaxed_bare_face": "each element's outermost atom lies at a depth of 0.0 Å for N, 0.1 Å for Zn and 1.3 Å for P", "hse06_gap_eV": 4.21, "r2scan_rvv10_gap_without_spin_orbit_coupling_eV": 3.13, "spin_orbit_coupling_included": true, "bare_ionisation_energy_eV": 6.09, "bare_electron_affinity_eV": 1.88}, "film": {"formula": "Ta2O5", "space_group": "C2/c", "lattice_lengths_A": [12.798, 4.838, 5.511], "face": "(100)", "cells_in_the_ending": 1, "outer_planes_before_relaxing": "O₂, Ta₂ at 0.8 Å, O₂ at 1.2 Å, O₂ at 2.5 Å", "on_the_relaxed_bare_face": "each element's outermost atom lies at a depth of 0.0 Å for O and 0.8 Å for Ta", "note": "The lattice lengths are the unstrained crystal's, and the bare levels the strained film's.", "hse06_gap_eV": 4.69, "r2scan_rvv10_gap_without_spin_orbit_coupling_eV": 3.68, "spin_orbit_coupling_included": true, "bare_ionisation_energy_eV": 8.87, "bare_electron_affinity_eV": 4.18}, "fit": "1 cell of Ta₂O₅(100) on 1 of Zn₂PN₃(100), with [010] along [001], in 26.8 Å² and 90 atoms; the film is strained by +1.7% and −1.3% in the plane and −0.3% along its normal", "values": {"valence_offset_eV": -1.44, "conduction_offset_eV": -0.96, "work_of_separation_J_per_m2": 1.94, "shortest_distance_across_A": 2.01, "interface_dipole_eV": 1.34, "alignment": "staggered (type II), with the lower conduction edge in Ta₂O₅ and the higher valence edge in Zn₂PN₃"}, "standard_errors": {}, "definitions": {"valence_offset_eV": "The film's valence edge less the substrate's.", "conduction_offset_eV": "The film's conduction edge less the substrate's.", "work_of_separation_J_per_m2": "The energy to part the interface into two relaxed slabs, with the film still strained.", "shortest_distance_across_A": "The shortest distance between an atom of the substrate and one of the film.", "interface_dipole_eV": "How far joining raises the film's levels against the substrate's, from where a common vacuum level puts them."}, "search": ["the learned potential PET-MAD, with D3's dispersion, relaxed 32 placings, and has a work of separation of 1.91 J/m² for this one", "Zn₂PN₃ ends, before relaxing and in one cell of its face, in Zn₂N₂, P₂N₂ at 1.5 Å, Zn₂N₂ at 3.0 Å", "Ta₂O₅ ends, before relaxing and in one cell of its face, in O₂, Ta₂ at 0.8 Å, O₂ at 1.2 Å, O₂ at 2.5 Å"], "other_endings": [], "bonding": "shortest distance across 2.01 Å (O–Zn, the film's atom first); contacts within 1.17 times their covalent radii and 0.7 Å of both atoms' shortest: O–Zn 7.5 per nm² at 2.01–2.05 Å, Ta–N 7.5 per nm² at 2.29 Å", "structure": {"cell_A": [[4.92, 0.0, 0.0], [0.0, 5.438, 0.0], [0.0, 0.0, 50.4]], "symbols": "Zn Zn N N P P N N N N Zn Zn Zn Zn N N P P N N N N Zn Zn Zn Zn N N P P N N N N Zn Zn Zn Zn N N P P N N N N Zn Zn O O Ta Ta O O O O O O Ta Ta O O O O Ta Ta O O O O O O Ta Ta O O O O Ta Ta O O O O O O Ta Ta O O", "substrate_atoms": 48, "positions_from_the_learned_potential_A": [[2.55, 3.49, 7.42], [0.09, 1.95, 7.42], [4.45, 3.79, 7.33], [1.99, 1.64, 7.33], [2.39, 0.88, 8.68], [4.85, 4.56, 8.68], [4.11, 0.65, 8.7], [1.65, 4.79, 8.7], [2.0, 1.65, 10.06], [4.46, 3.79, 10.06], [0.0, 1.85, 10.29], [2.47, 3.58, 10.28], [2.46, 0.87, 11.83], [4.92, 4.57, 11.83], [4.45, 1.07, 12.04], [1.99, 4.37, 12.04], [2.4, 3.59, 13.38], [4.86, 1.85, 13.38], [4.1, 3.36, 13.38], [1.64, 2.08, 13.38], [1.99, 4.37, 14.73], [4.45, 1.07, 14.73], [4.92, 4.57, 14.92], [2.46, 0.87, 14.92], [2.46, 3.58, 16.5], [4.92, 1.85, 16.5], [4.45, 3.79, 16.69], [1.99, 1.65, 16.69], [2.4, 0.87, 18.04], [4.86, 4.57, 18.04], [4.1, 0.64, 18.04], [1.64, 4.79, 18.04], [1.98, 1.66, 19.38], [4.44, 3.78, 19.37], [4.91, 1.85, 19.58], [2.45, 3.59, 19.57], [2.45, 0.87, 21.15], [4.91, 4.57, 21.14], [4.44, 1.06, 21.35], [1.98, 4.38, 21.33], [2.4, 3.62, 22.69], [4.83, 1.85, 22.7], [4.11, 3.37, 22.66], [1.62, 2.09, 22.69], [2.08, 4.42, 24.01], [4.38, 1.08, 24.04], [4.91, 4.56, 24.18], [2.41, 0.94, 24.14], [1.01, 0.73, 43.07], [0.71, 3.45, 43.07], [1.97, 2.22, 42.28], [4.67, 4.94, 42.28], [3.17, 3.74, 42.33], [3.47, 1.02, 42.32], [0.32, 4.85, 40.48], [1.41, 2.13, 40.48], [3.62, 2.96, 39.13], [3.03, 0.24, 39.13], [4.57, 4.48, 38.74], [2.08, 1.76, 38.74], [0.51, 0.83, 37.94], [1.23, 3.55, 37.94], [3.68, 4.6, 36.83], [2.97, 1.89, 36.83], [4.53, 0.96, 36.02], [2.12, 3.68, 36.02], [0.6, 2.45, 35.63], [1.13, 5.17, 35.63], [2.84, 3.29, 34.29], [3.81, 0.57, 34.29], [1.13, 1.42, 32.95], [0.6, 4.13, 32.95], [2.12, 2.91, 32.56], [4.53, 0.19, 32.56], [2.97, 4.7, 31.76], [3.69, 1.99, 31.76], [1.23, 3.03, 30.63], [0.51, 0.31, 30.63], [2.09, 4.83, 29.85], [4.57, 2.11, 29.86], [3.02, 0.92, 29.45], [3.64, 3.65, 29.46], [0.29, 1.74, 28.1], [1.49, 4.41, 28.08], [3.73, 5.29, 26.39], [3.03, 2.59, 26.33], [4.68, 1.55, 26.29], [2.12, 4.23, 26.31], [0.48, 3.28, 25.68], [1.37, 0.61, 25.82]], "relaxed_positions_A": [[2.55, 3.49, 7.42], [0.09, 1.95, 7.42], [4.45, 3.79, 7.33], [1.99, 1.64, 7.33], [2.39, 0.88, 8.68], [4.85, 4.56, 8.68], [4.11, 0.65, 8.7], [1.65, 4.79, 8.7], [2.0, 1.65, 10.06], [4.46, 3.79, 10.06], [0.0, 1.85, 10.29], [2.47, 3.58, 10.28], [2.46, 0.87, 11.83], [4.92, 4.57, 11.83], [4.45, 1.07, 12.04], [1.99, 4.37, 12.04], [2.4, 3.59, 13.38], [4.86, 1.85, 13.38], [4.1, 3.36, 13.38], [1.64, 2.08, 13.38], [1.99, 4.37, 14.73], [4.45, 1.07, 14.73], [4.92, 4.57, 14.92], [2.46, 0.87, 14.92], [2.46, 3.58, 16.5], [4.92, 1.85, 16.5], [4.45, 3.79, 16.69], [1.99, 1.65, 16.69], [2.4, 0.87, 18.04], [4.86, 4.57, 18.04], [4.1, 0.64, 18.04], [1.64, 4.79, 18.04], [1.99, 1.66, 19.38], [4.45, 3.78, 19.38], [4.92, 1.85, 19.58], [2.46, 3.59, 19.57], [2.46, 0.87, 21.15], [4.92, 4.58, 21.14], [4.45, 1.06, 21.36], [1.99, 4.38, 21.34], [2.41, 3.61, 22.7], [4.84, 1.86, 22.71], [4.11, 3.38, 22.67], [1.62, 2.1, 22.7], [2.08, 4.43, 24.02], [4.39, 1.09, 24.05], [4.92, 4.57, 24.17], [2.42, 0.95, 24.14], [1.01, 0.73, 43.07], [0.7, 3.45, 43.07], [1.96, 2.22, 42.29], [4.67, 4.93, 42.29], [3.16, 3.74, 42.34], [3.46, 1.02, 42.33], [0.31, 4.85, 40.49], [1.4, 2.13, 40.48], [3.61, 2.95, 39.14], [3.02, 0.23, 39.14], [4.56, 4.47, 38.75], [2.08, 1.75, 38.75], [0.5, 0.83, 37.94], [1.22, 3.55, 37.94], [3.68, 4.6, 36.84], [2.96, 1.88, 36.84], [4.52, 0.96, 36.03], [2.11, 3.68, 36.03], [0.6, 2.45, 35.64], [1.12, 5.17, 35.64], [2.84, 3.29, 34.3], [3.8, 0.57, 34.3], [1.12, 1.41, 32.96], [0.59, 4.13, 32.96], [2.11, 2.9, 32.57], [4.52, 0.18, 32.57], [2.96, 4.7, 31.76], [3.68, 1.98, 31.76], [1.23, 3.02, 30.65], [0.49, 0.3, 30.64], [2.08, 4.81, 29.84], [4.56, 2.09, 29.85], [3.01, 0.91, 29.46], [3.63, 3.63, 29.47], [0.28, 1.73, 28.11], [1.47, 4.41, 28.09], [3.74, 5.29, 26.39], [3.03, 2.59, 26.32], [4.69, 1.54, 26.28], [2.12, 4.22, 26.3], [0.48, 3.28, 25.68], [1.39, 0.62, 25.84]], "largest_force_eV_per_A": 0.06}, "run_times": ["structure search with the learned potential PET-MAD and D3 (90 atoms): 246 s on 16 vCPUs (AMD EPYC).", "r²SCAN+rVV10 potentials and edges of a bulk crystal in our DFT code, 2 runs (12 to 14 atoms): 5 to 9 s each on 16 vCPUs (AMD EPYC, Intel Xeon).", "HSE06 band edges of a bulk crystal in our DFT code, 2 runs (12 to 14 atoms): 9 to 10 s each on 16 vCPUs (AMD EPYC).", "r²SCAN+rVV10 relaxation of a slab in our DFT code, 3 runs (42 to 90 atoms): 48 to 203 s each on 16 vCPUs (AMD EPYC, Intel Xeon).", "r²SCAN+rVV10 single point of a slab in our DFT code, 3 runs (42 to 90 atoms): 18 to 69 s each on 16 vCPUs (AMD EPYC, Intel Xeon)."]}